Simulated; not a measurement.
{"material": "Pa-3 RuSe₂(100) on P4/nmm SnO(001)", "family": "junctions of semiconductors and insulators", "design": {"substrate": "SnO", "film": "RuSe2", "fit": 1}, "method": "One abrupt interface between two stoichiometric slabs in vacuum, at 0 K, with the film strained to the substrate. Indices are on the axes of each space group's standard setting. Each crystal was relaxed beforehand in r²SCAN+rVV10 in VASP. The learned potential PET-MAD ranked its faces and endings, and with D3 chose the arrangement, and but for magnetic metals and some other magnets set the film's thinning and inner displacements and each slab's far face, which DFT holds as they are. r²SCAN+rVV10 in our DFT code (PAW, 480 eV, dipole correction) relaxed up to 6 Å on each side of the interface, and the same atoms of each slab alone, for up to three pairs of endings. The values are those of the pair with the highest work of separation less the cost of its two cuts, which is the potential's less what the bare slabs gain in DFT. Band edges are those of the unstrained bulk crystals in HSE06, plus any spin–orbit shift from r²SCAN in VASP, lined up by the atoms' potentials in each slab's middle, and followed to the interface along any field there.", "check_against_measurements": {"summary": "The valence offsets were compared with published measurements on 103 pairs, whatever face was measured, and the conduction offsets on 40, many of them derived from measured gaps. They were 0.91 and 0.93 eV off (root mean square). Half of the valence offsets were within 0.38 eV, but 19 missed by over 1 eV, and the worst by 3.9 eV. Sorted afterwards, those with a face that is said to be made neutral by a partly filled plane, or with a warning of a field, did no better than predicting no change, and those with a gap of over 6 eV were about 1.2 eV off. The work and the dipole are unchecked. About a fifth of the library was added after this comparison: most of its magnets, ordered alloys and semimetals, every crystal of over 24 atoms, and those with Pr, Nd or a noble gas.", "properties": {"valence offset": {"bar": "missed, with a mean error in a change of 0.92 eV, against a bar of 0.35 and 1.76 for predicting no change", "least_change_taken_as_resolved": "0.95 eV"}, "conduction offset": {"bar": "missed, with a mean error in a change of 0.70 eV, against a bar of 0.35 and 1.42 for predicting no change", "least_change_taken_as_resolved": "0.95 eV"}}}, "warnings": ["Nothing tests how far the two crystals would react in time, or whether this interface could be grown. Other faces, endings or oxygen contents can give very different values."], "caution": "Some of these results are doubtful; see the notes after them.", "substrate": {"formula": "SnO", "space_group": "P4/nmm", "lattice_lengths_A": [3.797, 3.797, 4.771], "face": "(001)", "cells_in_the_ending": 1, "outer_planes_before_relaxing": "Sn, O₂ at 1.2 Å, Sn at 2.3 Å", "on_the_relaxed_bare_face": "each element's outermost atom lies at a depth of 0.0 Å for Sn and 1.2 Å for O", "hse06_gap_eV": 0.24, "r2scan_rvv10_gap_without_spin_orbit_coupling_eV": -0.01, "spin_orbit_coupling_included": true, "bare_ionisation_energy_eV": 4.36, "bare_electron_affinity_eV": 4.12}, "film": {"formula": "RuSe2", "space_group": "Pa-3", "lattice_lengths_A": [5.957, 5.957, 5.957], "face": "(100)", "cells_in_the_ending": 1, "outer_planes_before_relaxing": "Se₂, Ru₂ at 0.7 Å, Se₂ at 1.4 Å, Se₂ at 3.0 Å", "on_the_relaxed_bare_face": "each element's outermost atom lies at a depth of 0.0 Å for Se and 0.8 Å for Ru", "note": "The lattice lengths are the unstrained crystal's, and the bare levels the strained film's.", "hse06_gap_eV": 1.23, "r2scan_rvv10_gap_without_spin_orbit_coupling_eV": 0.47, "spin_orbit_coupling_included": true, "bare_ionisation_energy_eV": 5.95, "bare_electron_affinity_eV": 4.72}, "fit": "2 cells of RuSe₂(100) on 5 of SnO(001), with [01-1] along [120], in 72.1 Å² and 196 atoms; the film is strained by +0.8% and +0.8% in the plane and −0.3% along its normal", "values": {"valence_offset_eV": -1.04, "conduction_offset_eV": -0.06, "work_of_separation_J_per_m2": 0.53, "shortest_distance_across_A": 2.76, "interface_dipole_eV": 0.54, "alignment": "between types I and II, as the two conduction edges are nearly level"}, "standard_errors": {"valence_offset_eV": 0.2, "conduction_offset_eV": 0.2, "interface_dipole_eV": 0.2}, "definitions": {"valence_offset_eV": "The film's valence edge less the substrate's.", "conduction_offset_eV": "The film's conduction edge less the substrate's.", "work_of_separation_J_per_m2": "The energy to part the interface into two relaxed slabs, with the film still strained.", "shortest_distance_across_A": "The shortest distance between an atom of the substrate and one of the film.", "interface_dipole_eV": "How far joining raises the film's levels against the substrate's, from where a common vacuum level puts them.", "standard_errors": "Rough allowances for tied endings, a field in a slab, charge in r²SCAN's bands or a semimetal's gap on the k-mesh. They aren't statistical, and leave out the method's own error."}, "search": ["the learned potential PET-MAD, with D3's dispersion, relaxed 32 placings, and has a work of separation of 0.50 J/m² for this one", "SnO ends, before relaxing and in one cell of its face, in Sn, O₂ at 1.2 Å, Sn at 2.3 Å", "RuSe₂ ends, before relaxing and in one cell of its face, in Se₂, Ru₂ at 0.7 Å, Se₂ at 1.4 Å, Se₂ at 3.0 Å"], "other_endings": [], "bonding": "shortest distance across 2.76 Å (Ru–Sn, the film's atom first); contacts within 1.17 times their covalent radii and 0.7 Å of both atoms' shortest: Ru–Sn 4.2 per nm² at 2.76–3.09 Å, Se–Sn 6.9 per nm² at 2.79–3.02 Å", "structure": {"cell_A": [[3.797, 7.594, 0.0], [-7.594, 3.797, 0.0], [0.0, 0.0, 60.48]], "symbols": "Sn O O Sn Sn O O Sn Sn O O Sn Sn O O Sn Sn O O Sn Sn O O Sn Sn O O Sn Sn O O Sn Sn O O Sn Sn O O Sn Sn O O Sn Sn O O Sn Sn O O Sn Sn O O Sn Sn O O Sn Sn O O Sn Sn O O Sn Sn O O Sn Sn O O Sn Sn O O Sn Sn O O Sn Sn O O Sn Sn O O Sn Sn O O Sn Sn O O Sn Se Se Ru Ru Se Se Se Se Ru Ru Se Se Se Se Ru Ru Se Se Se Se Ru Ru Se Se Se Se Ru Ru Se Se Se Se Ru Ru Se Se Se Se Ru Ru Se Se Se Se Ru Ru Se Se Se Se Ru Ru Se Se Se Se Ru Ru Se Se Se Se Ru Ru Se Se Se Se Ru Ru Se Se Se Se Ru Ru Se Se Se Se Ru Ru Se Se Se Se Ru Ru Se Se Se Se Ru Ru Se Se", "substrate_atoms": 100, "positions_from_the_learned_potential_A": [[-3.8, 5.7, 7.19], [-3.8, 3.8, 8.35], [-1.9, 5.7, 8.35], [-1.9, 3.8, 9.5], [-3.8, 5.7, 12.09], [-3.8, 3.8, 13.25], [-1.9, 5.7, 13.25], [-1.9, 3.8, 14.4], [-3.8, 5.7, 16.87], [-3.8, 3.8, 18.02], [-1.9, 5.7, 18.02], [-1.9, 3.8, 19.17], [-3.8, 5.7, 21.64], [-3.8, 3.8, 22.79], [-1.9, 5.7, 22.79], [-1.9, 3.8, 23.94], [-3.76, 5.72, 26.68], [-3.97, 3.77, 27.67], [-1.9, 5.53, 27.89], [-2.02, 3.56, 28.82], [-3.8, 9.5, 7.19], [-3.8, 7.6, 8.35], [-1.9, 9.5, 8.35], [-1.9, 7.6, 9.5], [-3.8, 9.49, 12.09], [-3.8, 7.59, 13.25], [-1.9, 9.49, 13.25], [-1.9, 7.59, 14.4], [-3.8, 9.49, 16.87], [-3.8, 7.59, 18.02], [-1.9, 9.49, 18.02], [-1.9, 7.59, 19.17], [-3.8, 9.49, 21.64], [-3.8, 7.59, 22.79], [-1.9, 9.49, 22.79], [-1.9, 7.59, 23.94], [-3.78, 9.41, 26.75], [-3.7, 7.53, 28.02], [-1.95, 9.46, 27.95], [-1.84, 7.44, 29.11], [-0.0, 1.9, 7.19], [-0.01, 0.0, 8.35], [-5.7, 5.7, 8.35], [-5.7, 3.8, 9.5], [-0.0, 1.9, 12.09], [0.0, 0.0, 13.25], [-5.7, 5.7, 13.25], [-5.7, 3.8, 14.4], [-0.0, 1.9, 16.87], [0.0, 0.0, 18.02], [-5.7, 5.7, 18.02], [-5.7, 3.8, 19.17], [-0.0, 1.9, 21.64], [0.0, 0.0, 22.79], [-5.7, 5.7, 22.79], [-5.7, 3.8, 23.94], [0.08, 2.01, 26.5], [-0.0, 0.09, 27.6], [-5.64, 5.81, 27.79], [-5.77, 3.89, 28.85], [-0.0, 5.7, 7.19], [-0.01, 3.8, 8.35], [1.89, 5.7, 8.35], [1.89, 3.8, 9.5], [-0.0, 5.7, 12.09], [-0.0, 3.8, 13.25], [1.9, 5.7, 13.25], [1.9, 3.8, 14.4], [-0.0, 5.7, 16.87], [-0.0, 3.8, 18.02], [1.9, 5.7, 18.02], [1.9, 3.8, 19.17], [-0.0, 5.7, 21.64], [-0.0, 3.8, 22.79], [1.9, 5.7, 22.79], [1.9, 3.8, 23.94], [0.02, 5.59, 26.76], [0.05, 3.72, 27.97], [1.95, 5.69, 27.98], [-5.62, 7.57, 29.08], [-3.8, 1.9, 7.19], [-0.01, 7.6, 8.35], [-1.9, 1.9, 8.35], [1.89, 7.6, 9.5], [-0.0, 9.49, 12.09], [-0.0, 7.59, 13.25], [-1.9, 1.9, 13.25], [1.9, 7.59, 14.4], [-0.0, 9.49, 16.87], [-0.0, 7.59, 18.02], [-1.9, 1.9, 18.02], [1.9, 7.59, 19.17], [-0.0, 9.49, 21.64], [-0.0, 7.59, 22.79], [-1.9, 1.9, 22.79], [1.9, 7.59, 23.94], [-0.22, 9.48, 26.52], [-0.08, 7.56, 27.78], [-1.97, 2.03, 27.27], [1.88, 7.84, 28.76], [-4.59, 7.55, 53.29], [0.63, 1.38, 53.29], [1.02, 7.12, 52.48], [-0.83, 3.19, 52.48], [1.12, 4.68, 51.99], [3.48, 7.1, 51.99], [-3.13, 8.06, 50.34], [-5.48, 5.64, 50.34], [-1.71, 6.13, 49.65], [2.09, 4.24, 49.65], [-0.29, 4.22, 48.94], [2.07, 6.62, 48.94], [-4.6, 7.58, 47.39], [0.64, 1.35, 47.39], [1.13, 7.08, 46.68], [-0.76, 3.29, 46.68], [1.17, 4.69, 45.97], [3.52, 7.12, 45.97], [-3.12, 8.07, 44.42], [-5.48, 5.64, 44.42], [-1.72, 6.13, 43.71], [2.08, 4.24, 43.71], [-0.31, 4.2, 43.0], [2.04, 6.63, 43.0], [-4.6, 7.58, 41.45], [0.64, 1.35, 41.45], [1.13, 7.08, 40.74], [-0.76, 3.29, 40.74], [1.17, 4.69, 40.03], [3.52, 7.12, 40.03], [-3.12, 8.07, 38.48], [-5.48, 5.64, 38.48], [-1.72, 6.13, 37.77], [2.08, 4.24, 37.77], [-0.31, 4.2, 37.06], [2.04, 6.63, 37.06], [-4.59, 7.57, 35.5], [0.65, 1.37, 35.51], [1.13, 7.08, 34.79], [-0.76, 3.29, 34.79], [1.17, 4.68, 34.09], [3.52, 7.13, 34.13], [-3.19, 8.02, 32.51], [-5.51, 5.61, 32.48], [-1.77, 6.13, 31.85], [1.97, 4.21, 31.81], [-0.37, 4.27, 31.19], [2.08, 6.55, 31.28], [-2.7, 1.85, 53.29], [-1.27, 7.07, 53.29], [-4.67, 5.22, 52.48], [-2.73, 8.88, 52.48], [-4.57, 2.78, 51.99], [-2.22, 5.2, 51.99], [-1.23, 2.37, 50.34], [0.21, 7.54, 50.34], [0.19, 0.44, 49.65], [-3.6, 2.34, 49.65], [-2.19, 9.91, 48.94], [-3.63, 4.72, 48.94], [-2.7, 1.88, 47.39], [-1.26, 7.04, 47.39], [-4.57, 5.18, 46.68], [-2.66, 8.98, 46.68], [-4.52, 2.79, 45.97], [-2.17, 5.22, 45.97], [-1.22, 2.37, 44.42], [0.22, 7.54, 44.42], [0.18, 0.44, 43.71], [-3.62, 2.34, 43.71], [-2.21, 9.89, 43.0], [-3.66, 4.73, 43.0], [-2.7, 1.88, 41.45], [-1.26, 7.04, 41.45], [-4.57, 5.18, 40.74], [-2.66, 8.98, 40.74], [-4.52, 2.79, 40.03], [-2.17, 5.22, 40.03], [-1.22, 2.37, 38.48], [0.22, 7.54, 38.48], [0.18, 0.44, 37.77], [-3.62, 2.34, 37.77], [-2.21, 9.89, 37.06], [-3.66, 4.73, 37.06], [-2.69, 1.88, 35.51], [-1.26, 7.05, 35.5], [-4.55, 5.19, 34.77], [-2.67, 8.98, 34.8], [-4.52, 2.79, 34.1], [-2.17, 5.23, 34.06], [-1.27, 2.36, 32.49], [0.16, 7.56, 32.49], [0.14, 0.35, 31.96], [-3.68, 2.35, 31.93], [-2.22, 9.84, 31.21], [-3.65, 4.71, 31.09]], "relaxed_positions_A": [[-3.8, 5.7, 7.19], [-3.8, 3.8, 8.35], [-1.9, 5.7, 8.35], [-1.9, 3.8, 9.5], [-3.8, 5.7, 12.09], [-3.8, 3.8, 13.25], [-1.9, 5.7, 13.25], [-1.9, 3.8, 14.4], [-3.8, 5.7, 16.87], [-3.8, 3.8, 18.02], [-1.9, 5.7, 18.02], [-1.9, 3.8, 19.17], [-3.8, 5.7, 21.64], [-3.8, 3.8, 22.79], [-1.9, 5.7, 22.79], [-1.9, 3.8, 23.94], [-3.81, 5.64, 26.47], [-4.02, 3.77, 27.6], [-1.9, 5.51, 27.55], [-1.95, 3.63, 28.61], [-3.8, 9.5, 7.19], [-3.8, 7.6, 8.35], [-1.9, 9.5, 8.35], [-1.9, 7.6, 9.5], [-3.8, 9.49, 12.09], [-3.8, 7.59, 13.25], [-1.9, 9.49, 13.25], [-1.9, 7.59, 14.4], [-3.8, 9.49, 16.87], [-3.8, 7.59, 18.02], [-1.9, 9.49, 18.02], [-1.9, 7.59, 19.17], [-3.8, 9.49, 21.64], [-3.8, 7.59, 22.79], [-1.9, 9.49, 22.79], [-1.9, 7.59, 23.94], [-3.83, 9.5, 26.6], [-3.69, 7.49, 27.7], [-2.05, 9.52, 27.81], [-1.87, 7.37, 28.88], [-0.0, 1.9, 7.19], [-0.01, 0.0, 8.35], [-5.7, 5.7, 8.35], [-5.7, 3.8, 9.5], [0.0, 1.9, 12.09], [0.0, 0.0, 13.25], [-5.7, 5.7, 13.25], [-5.7, 3.8, 14.4], [0.0, 1.9, 16.87], [0.0, 0.0, 18.02], [-5.7, 5.7, 18.02], [-5.7, 3.8, 19.17], [0.0, 1.9, 21.64], [0.0, 0.0, 22.79], [-5.7, 5.7, 22.79], [-5.7, 3.8, 23.94], [0.02, 1.96, 26.36], [-0.12, 0.13, 27.59], [-5.68, 5.74, 27.64], [-5.88, 3.92, 28.8], [-0.0, 5.7, 7.19], [-0.01, 3.8, 8.35], [1.89, 5.7, 8.35], [1.89, 3.8, 9.5], [0.0, 5.7, 12.09], [0.0, 3.8, 13.25], [1.9, 5.7, 13.25], [1.9, 3.8, 14.4], [0.0, 5.7, 16.87], [0.0, 3.8, 18.02], [1.9, 5.7, 18.02], [1.9, 3.8, 19.17], [0.0, 5.7, 21.64], [0.0, 3.8, 22.79], [1.9, 5.7, 22.79], [1.9, 3.8, 23.94], [0.07, 5.62, 26.52], [0.09, 3.74, 27.66], [1.92, 5.66, 27.77], [-5.57, 7.54, 28.82], [-3.8, 1.9, 7.19], [-0.01, 7.6, 8.35], [-1.9, 1.9, 8.35], [1.89, 7.6, 9.5], [0.0, 9.49, 12.09], [0.0, 7.59, 13.25], [-1.9, 1.9, 13.25], [1.9, 7.59, 14.4], [0.0, 9.49, 16.87], [0.0, 7.59, 18.02], [-1.9, 1.9, 18.02], [1.9, 7.59, 19.17], [0.0, 9.49, 21.64], [0.0, 7.59, 22.79], [-1.9, 1.9, 22.79], [1.9, 7.59, 23.94], [-0.27, 9.53, 26.43], [-0.13, 7.58, 27.59], [-2.0, 2.02, 27.18], [1.76, 7.88, 28.74], [-4.33, 7.3, 53.01], [0.9, 1.13, 53.01], [1.29, 6.87, 52.2], [-0.56, 2.94, 52.2], [1.39, 4.43, 51.71], [3.75, 6.85, 51.71], [-2.86, 7.81, 50.06], [-5.21, 5.39, 50.06], [-1.44, 5.88, 49.37], [2.36, 3.99, 49.37], [-0.02, 3.97, 48.66], [2.34, 6.37, 48.66], [-4.33, 7.33, 47.11], [0.9, 1.09, 47.11], [1.4, 6.83, 46.4], [-0.5, 3.03, 46.4], [1.44, 4.43, 45.69], [3.79, 6.87, 45.69], [-2.85, 7.82, 44.14], [-5.21, 5.39, 44.14], [-1.45, 5.88, 43.43], [2.35, 3.98, 43.43], [-0.05, 3.94, 42.72], [2.31, 6.38, 42.72], [-4.33, 7.33, 41.17], [0.9, 1.09, 41.16], [1.4, 6.83, 40.46], [-0.5, 3.03, 40.46], [1.44, 4.43, 39.75], [3.79, 6.87, 39.75], [-2.85, 7.82, 38.2], [-5.21, 5.39, 38.2], [-1.45, 5.88, 37.49], [2.35, 3.98, 37.49], [-0.05, 3.94, 36.78], [2.31, 6.38, 36.78], [-4.34, 7.32, 35.24], [0.91, 1.11, 35.23], [1.39, 6.83, 34.52], [-0.5, 3.03, 34.51], [1.44, 4.44, 33.82], [3.78, 6.88, 33.83], [-2.94, 7.77, 32.27], [-5.26, 5.39, 32.26], [-1.53, 5.91, 31.59], [2.24, 3.99, 31.56], [-0.1, 4.05, 30.93], [2.4, 6.3, 30.96], [-2.43, 1.6, 53.01], [-1.0, 6.82, 53.01], [-4.41, 4.97, 52.2], [-2.46, 8.63, 52.2], [-4.3, 2.53, 51.71], [-1.95, 4.95, 51.71], [-0.96, 2.12, 50.06], [0.48, 7.29, 50.06], [0.46, 0.19, 49.37], [-3.34, 2.09, 49.37], [-1.92, 9.66, 48.66], [-3.36, 4.47, 48.66], [-2.43, 1.63, 47.11], [-0.99, 6.79, 47.11], [-4.3, 4.93, 46.4], [-2.39, 8.73, 46.4], [-4.25, 2.54, 45.69], [-1.9, 4.97, 45.69], [-0.95, 2.12, 44.14], [0.49, 7.28, 44.14], [0.45, 0.19, 43.43], [-3.35, 2.09, 43.43], [-1.94, 9.64, 42.72], [-3.39, 4.48, 42.72], [-2.43, 1.63, 41.17], [-0.99, 6.79, 41.16], [-4.3, 4.93, 40.46], [-2.39, 8.73, 40.46], [-4.25, 2.54, 39.75], [-1.9, 4.97, 39.75], [-0.95, 2.12, 38.2], [0.49, 7.28, 38.2], [0.45, 0.19, 37.49], [-3.35, 2.09, 37.49], [-1.94, 9.64, 36.78], [-3.39, 4.48, 36.78], [-2.43, 1.63, 35.23], [-1.0, 6.79, 35.23], [-4.3, 4.94, 34.52], [-2.42, 8.72, 34.53], [-4.27, 2.54, 33.83], [-1.91, 4.97, 33.8], [-0.96, 2.09, 32.21], [0.45, 7.3, 32.24], [0.48, 0.11, 31.61], [-3.39, 2.08, 31.66], [-1.9, 9.6, 31.0], [-3.42, 4.49, 30.84]], "largest_force_eV_per_A": 0.024}, "notes_on_the_results": {"warnings": ["r²SCAN all but closes SnO's gap, so its edges are less sure.", "In r²SCAN's narrower gaps the two crystals' bands overlap, so charge that passes between them may make the offsets too small."]}, "run_times": ["structure search with the learned potential PET-MAD and D3 (196 atoms): 435 s on 16 vCPUs (AMD EPYC).", "r²SCAN+rVV10 potentials and edges of a bulk crystal in our DFT code, 2 runs (4 to 12 atoms): 6 to 7 s each on 16 vCPUs (AMD EPYC, Intel Xeon).", "HSE06 band edges of a bulk crystal in our DFT code, 2 runs (4 to 12 atoms): 8 to 13 s each on 16 vCPUs (AMD EPYC).", "r²SCAN+rVV10 relaxation of a slab in our DFT code, 4 runs (96 to 196 atoms): 66 to 2,449 s each on 16 vCPUs (AMD EPYC, Intel Xeon).", "r²SCAN+rVV10 single point of a slab in our DFT code (196 atoms): 496 s on 60 vCPUs (Intel Xeon).", "r²SCAN+rVV10 single point of a slab in our DFT code, 2 runs (96 to 100 atoms): 131 to 169 s each on 16 vCPUs (AMD EPYC, Intel Xeon)."]}